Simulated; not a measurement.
{"series": "Thermal ALD on C54-TiSi₂(111) from TiF4", "what_changes": "the co-reactant", "about": "These values are gathered from the members' own records, and the series may have further members that aren't given here. A pair of members is compared in the methods that have both. The methods disagree on it if two put it in opposite orders, each by more than any stated margin, and it's otherwise too close to tell if one is within that margin. Signs are counted likewise. A percentage is null where the mean size is within the margin. Agreement between methods doesn't show that they're right.", "quantities": [{"quantity": "the lowest temperature at which the film grows, limited or not, in K", "methods_and_checks": ["Our own mean-field simulations of thermal ALD on one face of the film, every 25 °C from 50 to 650 °C, with rate constants from plane-wave DFT: rev-vdW-DF2's structures and vibrations, and each functional's single points. Doses are 10 Pa of the precursor for 2 s and 100 Pa of each co-reactant for 10 s. optB88-vdW is close kin to rev-vdW-DF2, and RPBE has no dispersion, which can give a molecule a false barrier to landing. The model has only the film's own surface and buries free carbon only where a quantity says so, so it can miss the decomposition that ends a real window. It assumes that by-products never return, so that an uphill cycle can run, that a dose of Si or B limits itself, and that just one layer of a compound film can react in a cycle, and mixes freely. It also assumes that H and a co-reactant's own species don't crowd the precursor's, though in DFT's layers they do. Many windows rest on that, so a note gives rev-vdW-DF2's value with shared crowding where it differs. Each cycle has its own list of steps, whose choice can change a carbon-bearing precursor's growth hundreds of times, and decide whether there is any. A full layer can jam, since a step's products need their whole size in it, which can give a false lack of growth. Growth counts as the film's where it's near its composition, the precursor doesn't go on depositing with its residues, and no one foreign solid stays favoured, with over one atom a nm² of its foreign elements on the face, through all the doses (in unlimited growth, the precursor's) of the last cycle, or of most of the last ones where they swing. One usually is after some dose, so a real film may be impure. Growth doesn't count as self-limited where a longer dose of the precursor, or of a co-reactant with Al or Zn, was found to raise the deposit steeply, to several layers. All four functionals put every checked deposition from a halide, a carbonyl or RuO4 too far uphill, by about half of its enthalpy's mean size, so a lack of growth, or etching, may be false even where they agree. This model missed our pass mark against published processes (70% of each outcome right, and temperatures within 50 K, better than guessing their median and 75% in order). So did an earlier version, whose cases guided its changes. It ran at its own doses, on flat faces, and is fitted to no case, but wasn't built blind to any. Growth counted, self-limited or not, at any temperature that the paper tried, unless one foreign solid stayed favoured. The figures are rev-vdW-DF2's. Its new cases are too few for a pass. Of 6 processes that grew the metal, it grew it in 3, but all of those are just old cases with one more dose. In 6 that grew an oxide or a nitride, it grew no metal, but nothing else either. For 7 precursors, its temperatures of decomposition were a mean 219 K from the published ones (42% of the absolute temperature; +162 K with its sign), or 120 K (23%; +40 K) if their carbon can become graphite, against 85 K for guessing their median. Many of the published ones are only upper bounds, and one is disputed. On the old cases, which are no test of the changes, it grew the metal in 19 of the 24 that did (RPBE in 4, and rev-vdW-DF2 in 2 if every adsorbate crowds every other), and wrongly in 3 of the 11 that didn't. It was off by 78 K (16%; +58 K) in 18 lowest reported temperatures of growth, against 47 K for guessing, and by 267 K (50%; +255 K) in 8 of decomposition, or 126 K (24%; +37 K) with graphite, against 86 K. Temperatures outside 50 to 650 °C count as those ends, and without graphite 9 of the 15 precursors didn't decompose below 650 °C. Most of the processes that grew the metal burn the ligands of Ru, Rh or Ir, and none confirms the model's growth from a chloride, or of a silicide or an aluminide. The model also missed our pass mark on published processes for Co, Cu, Ni, Pt, W and four nitrides, with no silicide or aluminide among them. They were listed beforehand, but the model was then changed after runs on closely related cycles, and a few weren't calculated. In rev-vdW-DF2 it grew the metal in 13 of 15 that did (7 if every adsorbate crowds every other, and 4 in RPBE), though two of those were only a Cu precursor's own decomposition. The count stayed at 13 until more of nitrogen's steps were added, which made it 14, but that came after these results had been seen, so the gain is no test. It grew the metal in just 2 of 12 more that had been set aside as poorer tests. It grew a conducting nitride in 2 of 10 that did, and only from 450 °C. Of 28 that gave an oxide, another nitride or nothing, it wrongly grew the conductor in 11 (4 with that crowding), and nothing in 14. With O₂ or O₃ as the only co-reactant, all 12 processes of Co, Cu, Ni and W really gave oxides, but it gave the metal in 7. It was off by a mean 122 K (23% of the absolute temperature; +89 K with its sign) in 11 lowest reported temperatures of growth, most of all on the nitrides, against 79 K for guessing their median. In 11 temperatures of decomposition, many only bounds and none on Cu or Ni, it was off by 264 K (51%; +264 K), or 135 K (26%; +84 K) with graphite, against 66 K. Those figures count as 650 °C the 2 that didn't grow below that, and the 7 that didn't decompose (1 with graphite)."], "members": [{"member": "Si2Cl6 and then H2", "note": "None up to 923 K in rev-vdW-DF2, r²SCAN+rVV10, optB88-vdW and RPBE. TiF3 leaves as fast as its vapour pressure in the model allows at 375 to 450 °C in r²SCAN+rVV10; 325 to 350 °C in optB88-vdW. That rate is an upper bound, and the pressure can be several powers of ten off, so any etching, onset or end of growth there is unsure. Up to 400 °C the film is etched as TiCl4 in only some functionals (350 to 400 °C in rev-vdW-DF2; 300 to 400 °C in optB88-vdW), so that may be their error. In rev-vdW-DF2 at 400 °C a dose converts or removes nearly all of the main solid in the one layer within reach, so with a deeper reach it might go on. Near or below the simulated amounts of Si*, DFT's layers rebuild the face or react, so their saturation is unsure, and a real face may go on reacting."}, {"member": "Si2H6", "note": "None up to 923 K in RPBE. With shared crowding, none. TiF3 leaves as fast as its vapour pressure in the model allows at 375 to 425 °C in r²SCAN+rVV10; 325 to 350 °C in optB88-vdW. That rate is an upper bound, and the pressure can be several powers of ten off, so any etching, onset or end of growth there is unsure. In rev-vdW-DF2 at 350 to 400 °C a dose converts or removes nearly all of the main solid in the one layer within reach, so with a deeper reach it might go on. Near or below the simulated amounts of Si*, DFT's layers rebuild the face or react, so their saturation is unsure, and a real face may go on reacting.", "rev-vdW-DF2": 548.0}, {"member": "Si3H8", "note": "None up to 923 K in RPBE. With shared crowding, none. TiF3 leaves as fast as its vapour pressure in the model allows at 375 to 425 °C in r²SCAN+rVV10; 325 to 350 °C in optB88-vdW. That rate is an upper bound, and the pressure can be several powers of ten off, so any etching, onset or end of growth there is unsure. In rev-vdW-DF2 at 350 to 400 °C a dose converts or removes nearly all of the main solid in the one layer within reach, so with a deeper reach it might go on. Near or below the simulated amounts of Si*, DFT's layers rebuild the face or react, so their saturation is unsure, and a real face may go on reacting.", "rev-vdW-DF2": 548.0}, {"member": "SiCl4 and then H2", "note": "None up to 923 K in rev-vdW-DF2, r²SCAN+rVV10, optB88-vdW and RPBE. TiF3 leaves as fast as its vapour pressure in the model allows at 375 to 450 °C in r²SCAN+rVV10; 325 to 350 °C in optB88-vdW. That rate is an upper bound, and the pressure can be several powers of ten off, so any etching, onset or end of growth there is unsure. Near or below the simulated amounts of Si*, DFT's layers rebuild the face or react, so their saturation is unsure, and a real face may go on reacting."}, {"member": "SiH2Cl2", "note": "None up to 923 K in RPBE. TiF3 leaves as fast as its vapour pressure in the model allows at 375 to 425 °C in r²SCAN+rVV10; 325 to 350 °C in optB88-vdW. That rate is an upper bound, and the pressure can be several powers of ten off, so any etching, onset or end of growth there is unsure. In rev-vdW-DF2 at 350 to 400 °C a dose converts or removes nearly all of the main solid in the one layer within reach, so with a deeper reach it might go on. Near or below the simulated amounts of Si*, DFT's layers rebuild the face or react, so their saturation is unsure, and a real face may go on reacting.", "rev-vdW-DF2": 448.0, "r²SCAN+rVV10": 423.0}, {"member": "SiH2I2", "note": "None up to 923 K in optB88-vdW and RPBE. TiF3 leaves as fast as its vapour pressure in the model allows at 375 to 425 °C in r²SCAN+rVV10; 325 to 350 °C in optB88-vdW. That rate is an upper bound, and the pressure can be several powers of ten off, so any etching, onset or end of growth there is unsure. In rev-vdW-DF2 at 350 to 400 °C a dose converts or removes nearly all of the main solid in the one layer within reach, so with a deeper reach it might go on. Near or below the simulated amounts of Si*, DFT's layers rebuild the face or react, so their saturation is unsure, and a real face may go on reacting.", "r²SCAN+rVV10": 423.0}, {"member": "SiH3CH3", "note": "None up to 923 K in rev-vdW-DF2, r²SCAN+rVV10, optB88-vdW and RPBE. TiF3 leaves as fast as its vapour pressure in the model allows at 375 to 400 °C in r²SCAN+rVV10; 325 to 350 °C in optB88-vdW. That rate is an upper bound, and the pressure can be several powers of ten off, so any etching, onset or end of growth there is unsure. Near or below the simulated amounts of C* and Si*, DFT's layers rebuild the face or react, so their saturation is unsure, and a real face may go on reacting."}, {"member": "SiH3Cl", "note": "None up to 923 K in RPBE. With shared crowding, none. TiF3 leaves as fast as its vapour pressure in the model allows at 375 to 425 °C in r²SCAN+rVV10; 325 to 350 °C in optB88-vdW. That rate is an upper bound, and the pressure can be several powers of ten off, so any etching, onset or end of growth there is unsure. In rev-vdW-DF2 at 375 to 400 °C a dose converts or removes nearly all of the main solid in the one layer within reach, so with a deeper reach it might go on. Near or below the simulated amounts of F* and Si*, DFT's layers rebuild the face or react, so their saturation is unsure, and a real face may go on reacting.", "rev-vdW-DF2": 548.0, "r²SCAN+rVV10": 548.0}, {"member": "SiH3N(CH3)2", "note": "None up to 923 K in rev-vdW-DF2, r²SCAN+rVV10, optB88-vdW and RPBE. The cycles already deposit from 823 K in rev-vdW-DF2 (solid C), 748 K in r²SCAN+rVV10 (solid C) and 773 K in optB88-vdW (solid C), and only the favouring of that solid keeps this from counting. How much of it would form wasn't calculated. TiF3 leaves as fast as its vapour pressure in the model allows at 375 to 425 °C in r²SCAN+rVV10; 325 to 350 °C in optB88-vdW. That rate is an upper bound, and the pressure can be several powers of ten off, so any etching, onset or end of growth there is unsure. Near or below the simulated amounts of C* and Si*, DFT's layers rebuild the face or react, so their saturation is unsure, and a real face may go on reacting."}, {"member": "SiH4", "note": "None up to 923 K in RPBE. With shared crowding, none. TiF3 leaves as fast as its vapour pressure in the model allows at 375 to 425 °C in r²SCAN+rVV10; 325 to 350 °C in optB88-vdW. That rate is an upper bound, and the pressure can be several powers of ten off, so any etching, onset or end of growth there is unsure. In rev-vdW-DF2 at 375 to 400 °C a dose converts or removes nearly all of the main solid in the one layer within reach, so with a deeper reach it might go on. Near or below the simulated amounts of F* and Si*, DFT's layers rebuild the face or react, so their saturation is unsure, and a real face may go on reacting."}, {"member": "SiH4 and then H2", "note": "None up to 923 K in RPBE. With shared crowding, none. TiF3 leaves as fast as its vapour pressure in the model allows at 375 to 425 °C in r²SCAN+rVV10; 325 to 350 °C in optB88-vdW. That rate is an upper bound, and the pressure can be several powers of ten off, so any etching, onset or end of growth there is unsure. In rev-vdW-DF2 at 375 to 400 °C a dose converts or removes nearly all of the main solid in the one layer within reach, so with a deeper reach it might go on. Near or below the simulated amounts of F* and Si*, DFT's layers rebuild the face or react, so their saturation is unsure, and a real face may go on reacting.", "r²SCAN+rVV10": 473.0}, {"member": "SiHCl3 and then H2", "note": "None up to 923 K in rev-vdW-DF2, optB88-vdW and RPBE. TiF3 leaves as fast as its vapour pressure in the model allows at 375 to 450 °C in r²SCAN+rVV10; 325 to 350 °C in optB88-vdW. That rate is an upper bound, and the pressure can be several powers of ten off, so any etching, onset or end of growth there is unsure. In rev-vdW-DF2 at 100 to 400 °C a dose converts or removes nearly all of the main solid in the one layer within reach, so with a deeper reach it might go on. Near or below the simulated amounts of Cl* and Si*, DFT's layers rebuild the face or react, so their saturation is unsure, and a real face may go on reacting."}]}, {"quantity": "the width of the film's window of self-limited growth up to 400 °C, in K (25 for each temperature in it)", "methods_and_checks": ["Our own mean-field simulations of thermal ALD on one face of the film, every 25 °C from 50 to 650 °C, with rate constants from plane-wave DFT: rev-vdW-DF2's structures and vibrations, and each functional's single points. Doses are 10 Pa of the precursor for 2 s and 100 Pa of each co-reactant for 10 s. optB88-vdW is close kin to rev-vdW-DF2, and RPBE has no dispersion, which can give a molecule a false barrier to landing. The model has only the film's own surface and buries free carbon only where a quantity says so, so it can miss the decomposition that ends a real window. It assumes that by-products never return, so that an uphill cycle can run, that a dose of Si or B limits itself, and that just one layer of a compound film can react in a cycle, and mixes freely. It also assumes that H and a co-reactant's own species don't crowd the precursor's, though in DFT's layers they do. Many windows rest on that, so a note gives rev-vdW-DF2's value with shared crowding where it differs. Each cycle has its own list of steps, whose choice can change a carbon-bearing precursor's growth hundreds of times, and decide whether there is any. A full layer can jam, since a step's products need their whole size in it, which can give a false lack of growth. Growth counts as the film's where it's near its composition, the precursor doesn't go on depositing with its residues, and no one foreign solid stays favoured, with over one atom a nm² of its foreign elements on the face, through all the doses (in unlimited growth, the precursor's) of the last cycle, or of most of the last ones where they swing. One usually is after some dose, so a real film may be impure. Growth doesn't count as self-limited where a longer dose of the precursor, or of a co-reactant with Al or Zn, was found to raise the deposit steeply, to several layers. All four functionals put every checked deposition from a halide, a carbonyl or RuO4 too far uphill, by about half of its enthalpy's mean size, so a lack of growth, or etching, may be false even where they agree. This model missed our pass mark against published processes (70% of each outcome right, and temperatures within 50 K, better than guessing their median and 75% in order). So did an earlier version, whose cases guided its changes. It ran at its own doses, on flat faces, and is fitted to no case, but wasn't built blind to any. Growth counted, self-limited or not, at any temperature that the paper tried, unless one foreign solid stayed favoured. The figures are rev-vdW-DF2's. Its new cases are too few for a pass. Of 6 processes that grew the metal, it grew it in 3, but all of those are just old cases with one more dose. In 6 that grew an oxide or a nitride, it grew no metal, but nothing else either. For 7 precursors, its temperatures of decomposition were a mean 219 K from the published ones (42% of the absolute temperature; +162 K with its sign), or 120 K (23%; +40 K) if their carbon can become graphite, against 85 K for guessing their median. Many of the published ones are only upper bounds, and one is disputed. On the old cases, which are no test of the changes, it grew the metal in 19 of the 24 that did (RPBE in 4, and rev-vdW-DF2 in 2 if every adsorbate crowds every other), and wrongly in 3 of the 11 that didn't. It was off by 78 K (16%; +58 K) in 18 lowest reported temperatures of growth, against 47 K for guessing, and by 267 K (50%; +255 K) in 8 of decomposition, or 126 K (24%; +37 K) with graphite, against 86 K. Temperatures outside 50 to 650 °C count as those ends, and without graphite 9 of the 15 precursors didn't decompose below 650 °C. Most of the processes that grew the metal burn the ligands of Ru, Rh or Ir, and none confirms the model's growth from a chloride, or of a silicide or an aluminide. The model also missed our pass mark on published processes for Co, Cu, Ni, Pt, W and four nitrides, with no silicide or aluminide among them. They were listed beforehand, but the model was then changed after runs on closely related cycles, and a few weren't calculated. In rev-vdW-DF2 it grew the metal in 13 of 15 that did (7 if every adsorbate crowds every other, and 4 in RPBE), though two of those were only a Cu precursor's own decomposition. The count stayed at 13 until more of nitrogen's steps were added, which made it 14, but that came after these results had been seen, so the gain is no test. It grew the metal in just 2 of 12 more that had been set aside as poorer tests. It grew a conducting nitride in 2 of 10 that did, and only from 450 °C. Of 28 that gave an oxide, another nitride or nothing, it wrongly grew the conductor in 11 (4 with that crowding), and nothing in 14. With O₂ or O₃ as the only co-reactant, all 12 processes of Co, Cu, Ni and W really gave oxides, but it gave the metal in 7. It was off by a mean 122 K (23% of the absolute temperature; +89 K with its sign) in 11 lowest reported temperatures of growth, most of all on the nitrides, against 79 K for guessing their median. In 11 temperatures of decomposition, many only bounds and none on Cu or Ni, it was off by 264 K (51%; +264 K), or 135 K (26%; +84 K) with graphite, against 66 K. Those figures count as 650 °C the 2 that didn't grow below that, and the 7 that didn't decompose (1 with graphite)."], "members": [{"member": "Si2Cl6 and then H2", "note": "TiF3 leaves as fast as its vapour pressure in the model allows at 375 to 450 °C in r²SCAN+rVV10; 325 to 350 °C in optB88-vdW. That rate is an upper bound, and the pressure can be several powers of ten off, so any etching, onset or end of growth there is unsure. Up to 400 °C the film is etched as TiCl4 in only some functionals (350 to 400 °C in rev-vdW-DF2; 300 to 400 °C in optB88-vdW), so that may be their error. In rev-vdW-DF2 at 400 °C a dose converts or removes nearly all of the main solid in the one layer within reach, so with a deeper reach it might go on. Near or below the simulated amounts of Si*, DFT's layers rebuild the face or react, so their saturation is unsure, and a real face may go on reacting.", "rev-vdW-DF2": 0.0, "r²SCAN+rVV10": 0.0, "RPBE": 0.0}, {"member": "Si2H6", "note": "With shared crowding, 0 K. TiF3 leaves as fast as its vapour pressure in the model allows at 375 to 425 °C in r²SCAN+rVV10; 325 to 350 °C in optB88-vdW. That rate is an upper bound, and the pressure can be several powers of ten off, so any etching, onset or end of growth there is unsure. In rev-vdW-DF2 at 350 to 400 °C a dose converts or removes nearly all of the main solid in the one layer within reach, so with a deeper reach it might go on. Near or below the simulated amounts of Si*, DFT's layers rebuild the face or react, so their saturation is unsure, and a real face may go on reacting.", "RPBE": 0.0}, {"member": "Si3H8", "note": "With shared crowding, 0 K. TiF3 leaves as fast as its vapour pressure in the model allows at 375 to 425 °C in r²SCAN+rVV10; 325 to 350 °C in optB88-vdW. That rate is an upper bound, and the pressure can be several powers of ten off, so any etching, onset or end of growth there is unsure. In rev-vdW-DF2 at 350 to 400 °C a dose converts or removes nearly all of the main solid in the one layer within reach, so with a deeper reach it might go on. Near or below the simulated amounts of Si*, DFT's layers rebuild the face or react, so their saturation is unsure, and a real face may go on reacting.", "RPBE": 0.0}, {"member": "SiCl4 and then H2", "note": "TiF3 leaves as fast as its vapour pressure in the model allows at 375 to 450 °C in r²SCAN+rVV10; 325 to 350 °C in optB88-vdW. That rate is an upper bound, and the pressure can be several powers of ten off, so any etching, onset or end of growth there is unsure. Near or below the simulated amounts of Si*, DFT's layers rebuild the face or react, so their saturation is unsure, and a real face may go on reacting.", "rev-vdW-DF2": 0.0, "r²SCAN+rVV10": 0.0, "RPBE": 0.0}, {"member": "SiH2Cl2", "note": "With shared crowding, 100 K. TiF3 leaves as fast as its vapour pressure in the model allows at 375 to 425 °C in r²SCAN+rVV10; 325 to 350 °C in optB88-vdW. That rate is an upper bound, and the pressure can be several powers of ten off, so any etching, onset or end of growth there is unsure. In rev-vdW-DF2 at 350 to 400 °C a dose converts or removes nearly all of the main solid in the one layer within reach, so with a deeper reach it might go on. Near or below the simulated amounts of Si*, DFT's layers rebuild the face or react, so their saturation is unsure, and a real face may go on reacting.", "RPBE": 0.0}, {"member": "SiH2I2", "note": "With shared crowding, 75 K. TiF3 leaves as fast as its vapour pressure in the model allows at 375 to 425 °C in r²SCAN+rVV10; 325 to 350 °C in optB88-vdW. That rate is an upper bound, and the pressure can be several powers of ten off, so any etching, onset or end of growth there is unsure. In rev-vdW-DF2 at 350 to 400 °C a dose converts or removes nearly all of the main solid in the one layer within reach, so with a deeper reach it might go on. Near or below the simulated amounts of Si*, DFT's layers rebuild the face or react, so their saturation is unsure, and a real face may go on reacting.", "rev-vdW-DF2": 50.0, "RPBE": 0.0}, {"member": "SiH3CH3", "note": "TiF3 leaves as fast as its vapour pressure in the model allows at 375 to 400 °C in r²SCAN+rVV10; 325 to 350 °C in optB88-vdW. That rate is an upper bound, and the pressure can be several powers of ten off, so any etching, onset or end of growth there is unsure. Near or below the simulated amounts of C* and Si*, DFT's layers rebuild the face or react, so their saturation is unsure, and a real face may go on reacting.", "rev-vdW-DF2": 0.0, "r²SCAN+rVV10": 0.0, "RPBE": 0.0}, {"member": "SiH3Cl", "note": "With shared crowding, 0 K. TiF3 leaves as fast as its vapour pressure in the model allows at 375 to 425 °C in r²SCAN+rVV10; 325 to 350 °C in optB88-vdW. That rate is an upper bound, and the pressure can be several powers of ten off, so any etching, onset or end of growth there is unsure. In rev-vdW-DF2 at 375 to 400 °C a dose converts or removes nearly all of the main solid in the one layer within reach, so with a deeper reach it might go on. Near or below the simulated amounts of F* and Si*, DFT's layers rebuild the face or react, so their saturation is unsure, and a real face may go on reacting.", "RPBE": 0.0}, {"member": "SiH3N(CH3)2", "note": "TiF3 leaves as fast as its vapour pressure in the model allows at 375 to 425 °C in r²SCAN+rVV10; 325 to 350 °C in optB88-vdW. That rate is an upper bound, and the pressure can be several powers of ten off, so any etching, onset or end of growth there is unsure. Near or below the simulated amounts of C* and Si*, DFT's layers rebuild the face or react, so their saturation is unsure, and a real face may go on reacting.", "rev-vdW-DF2": 0.0, "r²SCAN+rVV10": 0.0, "RPBE": 0.0}, {"member": "SiH4", "note": "With shared crowding, 0 K. TiF3 leaves as fast as its vapour pressure in the model allows at 375 to 425 °C in r²SCAN+rVV10; 325 to 350 °C in optB88-vdW. That rate is an upper bound, and the pressure can be several powers of ten off, so any etching, onset or end of growth there is unsure. In rev-vdW-DF2 at 375 to 400 °C a dose converts or removes nearly all of the main solid in the one layer within reach, so with a deeper reach it might go on. Near or below the simulated amounts of F* and Si*, DFT's layers rebuild the face or react, so their saturation is unsure, and a real face may go on reacting.", "RPBE": 0.0}, {"member": "SiH4 and then H2", "note": "With shared crowding, 0 K. TiF3 leaves as fast as its vapour pressure in the model allows at 375 to 425 °C in r²SCAN+rVV10; 325 to 350 °C in optB88-vdW. That rate is an upper bound, and the pressure can be several powers of ten off, so any etching, onset or end of growth there is unsure. In rev-vdW-DF2 at 375 to 400 °C a dose converts or removes nearly all of the main solid in the one layer within reach, so with a deeper reach it might go on. Near or below the simulated amounts of F* and Si*, DFT's layers rebuild the face or react, so their saturation is unsure, and a real face may go on reacting.", "RPBE": 0.0}, {"member": "SiHCl3 and then H2", "note": "TiF3 leaves as fast as its vapour pressure in the model allows at 375 to 450 °C in r²SCAN+rVV10; 325 to 350 °C in optB88-vdW. That rate is an upper bound, and the pressure can be several powers of ten off, so any etching, onset or end of growth there is unsure. In rev-vdW-DF2 at 100 to 400 °C a dose converts or removes nearly all of the main solid in the one layer within reach, so with a deeper reach it might go on. Near or below the simulated amounts of Cl* and Si*, DFT's layers rebuild the face or react, so their saturation is unsure, and a real face may go on reacting.", "rev-vdW-DF2": 0.0, "RPBE": 0.0}]}]}